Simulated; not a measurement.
{"material": "I4₁/amd Mo₂N(001) on P-3m1 Ge₂As₂Te₅(0001)", "family": "metals on semiconductors and insulators", "design": {"substrate": "Ge2As2Te5", "film": "Mo2N", "fit": 1}, "method": "One abrupt interface between two stoichiometric slabs in vacuum, at 0 K, with the film strained to the substrate. Indices are on the axes of each space group's standard setting. Each crystal was relaxed beforehand in r²SCAN+rVV10 in VASP. The learned potential PET-MAD ranked its faces and endings, and with D3 chose the arrangement, and but for magnetic metals and some other magnets set the film's thinning and inner displacements and each slab's far face, which DFT holds as they are. r²SCAN+rVV10 in our DFT code (PAW, 480 eV, dipole correction) relaxed up to 6 Å on each side of the interface, and the same atoms of each slab alone, for up to three pairs of endings. The values are those of the pair with the highest work of separation less the cost of its two cuts, which is the potential's less what the bare slabs gain in DFT. Band edges are those of the unstrained bulk crystals in HSE06, plus any spin–orbit shift from r²SCAN in VASP, lined up by the atoms' potentials in each slab's middle, and followed to the interface along any field there.", "check_against_measurements": {"summary": "The barriers were compared with published measurements on 249 pairs, whatever face was measured and with a pair's two barriers related by its measured gap, and were 0.45 eV off for electrons and 0.53 for holes (root mean square), with the largest misses on wide gaps. Their differences between two substrates under one metal beat predicting none, though for electrons only narrowly without the gaps of over 5 eV, but those between two metals on one substrate didn't: they were 0.44 eV off against 0.38, though 70% of those measured at 0.2 eV or more had the right sign. The works were compared with those of 62 pairs, mostly from liquid drops on ceramics or glass and then raised by 28% (the median by which the solid metals' calculated surface energies exceed their liquids' measured surface tensions), and were 0.76 J/m² too high on average, most of all on nitrides, SiC and diamond, and their differences were worse than predicting none (1.04 against 0.54 J/m²). The dipole is unchecked. Where two metals' barriers were calculated to differ by 0.65 eV or more, the measured difference was typically a third of that, so a ranking of metals is the calculation's, and may not hold in real contacts. The 25 electron barriers that were calculated at 0.6 eV or less, with 1.5 eV or more for holes, were 0.5 eV too low on average. About a fifth of the library was added after this comparison: most of its magnets, ordered alloys and semimetals, every crystal of over 24 atoms, and those with Pr, Nd or a noble gas. Eleven electron barriers with those metals, seven of them Cr's, were then 0.77 eV off, or 0.43 without Cr on BN, which was 2.2 eV too low. Three more were stopped unfinished.", "properties": {"electron barrier": {"bar": "missed, with an error in a change of substrate of 0.63 eV, against a bar of 0.40 and 1.31 for predicting no change", "least_change_taken_as_resolved": "0.65 eV"}, "hole barrier": {"bar": "missed, with an error in a change of substrate of 0.80 eV, against a bar of 0.40 and 1.71 for predicting no change", "least_change_taken_as_resolved": "0.8 eV"}}, "failed": {"a barrier's change between two metals on one substrate": "an error of 0.44 eV, against a bar of 0.40 and 0.38 for predicting no change", "work of separation": "an error in a change of 1.04 J/m², against a bar of 0.45 and 0.54 for predicting no change"}}, "known_limit": "Against measurements of liquid metals on crystals with a gap, this method's works of separation did worse than predicting no change. They are those of ideal, clean faces, and can be many times the measured ones, above all on diamond, SiC and nitrides.", "warnings": ["Spin–orbit coupling may close or invert Ge₂As₂Te₅'s gap, which these edges don't allow for, so they may be out by a few tenths of an eV.", "Nothing tests how far the two crystals would react in time, or whether this interface could be grown. Other faces, endings or oxygen contents can give very different values."], "caution": "Some of these results are doubtful; see the notes after them.", "substrate": {"formula": "Ge2As2Te5", "space_group": "P-3m1", "lattice_lengths_A": [4.111, 4.111, 16.885], "face": "(0001)", "cells_in_the_ending": 1, "outer_planes_before_relaxing": "Te, As at 1.5 Å", "on_the_relaxed_bare_face": "each element's outermost atom lies at a depth of 0.0 Å for Te, 1.5 Å for As and 5.1 Å for Ge", "hse06_gap_eV": 0.45, "r2scan_rvv10_gap_without_spin_orbit_coupling_eV": 0.33, "spin_orbit_coupling_included": true, "bare_ionisation_energy_eV": 4.78, "bare_electron_affinity_eV": 4.32}, "film": {"formula": "Mo2N", "space_group": "I4_1/amd", "lattice_lengths_A": [4.255, 4.255, 7.913], "face": "(001)", "cells_in_the_ending": 1, "outer_planes_before_relaxing": "Mo₂N, Mo₂N at 2.1 Å", "on_the_relaxed_bare_face": "each element's outermost atom lies at a depth of 0.0 Å for N and 0.3 Å for Mo", "note": "The lattice lengths are the unstrained crystal's, and the bare levels the strained film's.", "bare_work_function_eV": 3.93}, "fit": "5 cells of Mo₂N(001) on 6 of Ge₂As₂Te₅(0001), with [100] along [11-20], in 87.8 Å² and 198 atoms; the film is strained by +0.4% and −3.4% in the plane and +3.5% along its normal", "values": {"electron_barrier_eV": -0.04, "hole_barrier_eV": 0.49, "work_of_separation_J_per_m2": 1.51, "shortest_distance_across_A": 2.68, "interface_dipole_eV": -0.36}, "standard_errors": {"electron_barrier_eV": 0.2, "hole_barrier_eV": 0.2, "interface_dipole_eV": 0.2}, "definitions": {"electron_barrier_eV": "The substrate's conduction edge less the Fermi level.", "hole_barrier_eV": "The Fermi level less the substrate's valence edge.", "work_of_separation_J_per_m2": "The energy to part the interface into two relaxed slabs, with the film still strained.", "shortest_distance_across_A": "The shortest distance between an atom of the substrate and one of the film.", "interface_dipole_eV": "How far joining raises the film's levels against the substrate's, from where a common vacuum level puts them.", "standard_errors": "Rough allowances for tied endings, a field in a slab, charge in r²SCAN's bands or a semimetal's gap on the k-mesh. They aren't statistical, and leave out the method's own error."}, "search": ["the learned potential PET-MAD, with D3's dispersion, relaxed 32 placings, and has a work of separation of 1.56 J/m² for this one", "Ge₂As₂Te₅ ends, before relaxing and in one cell of its face, in Te, As at 1.5 Å", "Mo₂N ends, before relaxing and in one cell of its face, in Mo₂N, Mo₂N at 2.1 Å"], "other_endings": [], "bonding": "shortest distance across 2.68 Å (Mo–As, the film's atom first); contacts within 1.17 times their covalent radii and 0.7 Å of both atoms' shortest: Mo–As 1.1 per nm² at 2.68 Å, Mo–Te 13.7 per nm² at 2.75–3.01 Å", "structure": {"cell_A": [[4.111, 0.0, 0.0], [0.0, 21.361, 0.0], [0.0, 0.0, 57.6]], "symbols": "Te As Te Ge Te Ge Te As Te Te As Te Ge Te Ge Te As Te Te As Te Ge Te Ge Te As Te Te As Te Ge Te Ge Te As Te Te As Te Ge Te Ge Te As Te Te As Te Ge Te Ge Te As Te Te As Te Ge Te Ge Te As Te Te As Te Ge Te Ge Te As Te Te As Te Ge Te Ge Te As Te Te As Te Ge Te Ge Te As Te Te As Te Ge Te Ge Te As Te Te As Te Ge Te Ge Te As Te Mo N Mo Mo N Mo Mo N Mo Mo N Mo Mo N Mo Mo N Mo Mo N Mo Mo N Mo Mo N Mo Mo N Mo Mo N Mo Mo N Mo Mo N Mo Mo N Mo Mo N Mo Mo N Mo Mo N Mo Mo N Mo Mo N Mo Mo N Mo Mo N Mo Mo N Mo Mo N Mo Mo N Mo Mo N Mo Mo N Mo Mo N Mo Mo N Mo Mo N Mo Mo N Mo", "substrate_atoms": 108, "positions_from_the_learned_potential_A": [[2.06, 1.19, 6.95], [0.0, 0.0, 8.51], [0.0, 2.37, 10.34], [2.06, 1.19, 12.04], [0.0, 0.0, 13.81], [-0.0, 2.37, 15.58], [2.06, 1.19, 17.28], [0.0, 0.0, 19.15], [-0.0, 2.37, 20.68], [2.06, 1.19, 23.82], [0.0, 0.0, 25.35], [-0.0, 2.37, 27.22], [2.06, 1.19, 28.92], [0.0, 0.0, 30.69], [-0.0, 2.37, 32.47], [2.05, 1.28, 34.22], [4.11, 0.69, 37.72], [4.1, 3.55, 38.48], [0.0, 4.75, 6.95], [2.06, 3.56, 8.51], [2.06, 5.94, 10.34], [-0.0, 4.75, 12.04], [2.06, 3.56, 13.81], [2.06, 5.93, 15.58], [-0.0, 4.75, 17.28], [2.06, 3.56, 19.15], [2.06, 5.93, 20.68], [-0.0, 4.75, 23.82], [2.06, 3.56, 25.35], [2.06, 5.93, 27.22], [-0.0, 4.75, 28.92], [2.06, 3.56, 30.69], [2.06, 5.93, 32.47], [4.11, 4.77, 34.31], [2.06, 3.47, 35.65], [2.05, 6.58, 37.72], [2.06, 8.31, 6.95], [0.0, 7.12, 8.51], [0.0, 9.5, 10.34], [2.06, 8.31, 12.04], [-0.0, 7.12, 13.81], [-0.0, 9.49, 15.58], [2.06, 8.31, 17.28], [-0.0, 7.12, 19.15], [-0.0, 9.49, 20.68], [2.06, 8.31, 23.82], [-0.0, 7.12, 25.35], [-0.0, 9.49, 27.22], [2.06, 8.31, 28.92], [-0.0, 7.12, 30.69], [-0.0, 9.49, 32.47], [2.05, 8.35, 34.09], [4.11, 7.36, 36.08], [4.1, 9.64, 37.56], [0.0, 11.87, 6.95], [2.06, 10.68, 8.51], [2.06, 13.06, 10.34], [-0.0, 11.87, 12.04], [2.06, 10.68, 13.81], [2.06, 13.05, 15.58], [-0.0, 11.87, 17.28], [2.06, 10.68, 19.15], [2.06, 13.05, 20.68], [-0.0, 11.87, 23.82], [2.06, 10.68, 25.35], [2.06, 13.05, 27.22], [-0.0, 11.87, 28.92], [2.06, 10.68, 30.69], [2.06, 13.05, 32.47], [4.11, 11.89, 34.23], [2.05, 10.68, 35.98], [2.05, 12.8, 37.63], [2.06, 15.43, 6.95], [0.0, 14.24, 8.51], [0.0, 16.62, 10.34], [2.06, 15.43, 12.04], [-0.0, 14.24, 13.81], [-0.0, 16.61, 15.58], [2.06, 15.43, 17.28], [-0.0, 14.24, 19.15], [-0.0, 16.61, 20.68], [2.06, 15.43, 23.82], [-0.0, 14.24, 25.35], [-0.0, 16.61, 27.22], [2.06, 15.43, 28.92], [-0.0, 14.24, 30.69], [-0.0, 16.61, 32.47], [2.05, 15.35, 34.34], [4.11, 14.07, 36.05], [4.09, 16.33, 38.38], [0.0, 18.99, 6.95], [2.06, 17.8, 8.51], [2.06, 20.18, 10.34], [-0.0, 18.99, 12.04], [2.06, 17.8, 13.81], [2.06, 20.17, 15.58], [-0.0, 18.99, 17.28], [2.06, 17.8, 19.15], [2.06, 20.17, 20.68], [-0.0, 18.99, 23.82], [2.06, 17.8, 25.35], [2.06, 20.17, 27.22], [-0.0, 18.99, 28.92], [2.06, 17.8, 30.69], [2.06, 20.17, 32.47], [4.1, 18.87, 34.51], [2.05, 17.66, 35.83], [2.06, 20.33, 37.72], [2.03, 18.41, 50.32], [4.08, 18.41, 50.65], [0.0, 16.28, 50.31], [2.03, 20.55, 48.55], [2.03, 18.41, 48.31], [4.09, 18.41, 48.43], [4.09, 20.56, 46.55], [2.03, 20.54, 46.39], [2.04, 18.41, 46.22], [4.1, 18.42, 44.6], [4.09, 20.55, 44.4], [2.04, 16.26, 44.3], [2.03, 18.36, 42.35], [4.09, 18.41, 42.52], [4.09, 16.27, 42.34], [2.04, 20.52, 40.5], [2.04, 18.44, 40.26], [4.09, 18.26, 40.48], [2.03, 14.14, 50.32], [4.08, 14.14, 50.65], [0.0, 12.0, 50.31], [2.03, 16.27, 48.55], [2.03, 14.14, 48.31], [4.09, 14.14, 48.43], [4.09, 16.28, 46.55], [2.03, 16.27, 46.39], [2.04, 14.14, 46.22], [4.1, 14.13, 44.59], [4.09, 16.27, 44.46], [2.04, 11.98, 44.3], [2.04, 14.19, 42.34], [4.09, 14.1, 42.52], [4.09, 12.0, 42.18], [2.04, 16.28, 40.35], [2.03, 14.13, 40.26], [4.09, 14.36, 40.46], [2.03, 9.87, 50.32], [4.08, 9.86, 50.65], [0.0, 7.73, 50.31], [2.03, 12.0, 48.55], [2.03, 9.87, 48.31], [4.09, 9.86, 48.43], [4.09, 12.01, 46.55], [2.03, 12.0, 46.39], [2.04, 9.86, 46.22], [4.1, 9.87, 44.56], [4.09, 12.0, 44.38], [2.04, 7.74, 44.29], [2.04, 9.87, 42.29], [4.09, 9.87, 42.47], [4.09, 7.73, 42.23], [2.05, 12.04, 40.42], [2.04, 9.9, 40.16], [4.09, 9.75, 40.37], [2.03, 5.6, 50.32], [4.08, 5.59, 50.65], [0.0, 3.46, 50.31], [2.03, 7.73, 48.55], [2.03, 5.59, 48.31], [4.09, 5.59, 48.43], [4.09, 7.74, 46.55], [2.03, 7.73, 46.39], [2.04, 5.59, 46.22], [4.1, 5.59, 44.6], [4.09, 7.73, 44.4], [2.04, 3.44, 44.3], [2.03, 5.58, 42.39], [4.09, 5.61, 42.55], [4.09, 3.43, 42.32], [2.04, 7.7, 40.39], [2.04, 5.61, 40.34], [4.09, 5.42, 40.5], [2.03, 1.32, 50.32], [4.08, 1.32, 50.65], [0.0, 20.55, 50.31], [2.03, 3.46, 48.55], [2.03, 1.32, 48.31], [4.09, 1.32, 48.43], [4.09, 3.47, 46.55], [2.03, 3.45, 46.39], [2.04, 1.32, 46.22], [4.1, 1.31, 44.58], [4.09, 3.45, 44.45], [2.04, 20.54, 44.31], [2.03, 1.36, 42.28], [4.09, 1.3, 42.5], [4.09, 20.53, 42.22], [2.04, 3.45, 40.41], [2.04, 1.27, 40.2], [4.1, 1.37, 40.34]], "relaxed_positions_A": [[2.06, 1.19, 6.95], [0.0, 0.0, 8.51], [0.0, 2.37, 10.34], [2.06, 1.19, 12.04], [0.0, 0.0, 13.81], [0.0, 2.37, 15.58], [2.06, 1.19, 17.28], [0.0, 0.0, 19.15], [0.0, 2.37, 20.68], [2.06, 1.19, 23.82], [0.0, 0.0, 25.35], [0.0, 2.37, 27.22], [2.06, 1.19, 28.92], [0.0, 0.0, 30.69], [0.0, 2.37, 32.47], [2.05, 1.2, 34.2], [4.1, 0.69, 37.67], [4.1, 3.55, 38.44], [0.0, 4.75, 6.95], [2.06, 3.56, 8.51], [2.06, 5.94, 10.34], [0.0, 4.75, 12.04], [2.06, 3.56, 13.81], [2.06, 5.93, 15.58], [0.0, 4.75, 17.28], [2.06, 3.56, 19.15], [2.06, 5.93, 20.68], [0.0, 4.75, 23.82], [2.06, 3.56, 25.35], [2.06, 5.93, 27.22], [0.0, 4.75, 28.92], [2.06, 3.56, 30.69], [2.06, 5.93, 32.47], [4.11, 4.75, 34.24], [2.05, 3.4, 35.59], [2.05, 6.62, 37.75], [2.06, 8.31, 6.95], [0.0, 7.12, 8.51], [0.0, 9.5, 10.34], [2.06, 8.31, 12.04], [0.0, 7.12, 13.81], [0.0, 9.49, 15.58], [2.06, 8.31, 17.28], [0.0, 7.12, 19.15], [0.0, 9.49, 20.68], [2.06, 8.31, 23.82], [0.0, 7.12, 25.35], [0.0, 9.49, 27.22], [2.06, 8.31, 28.92], [0.0, 7.12, 30.69], [0.0, 9.49, 32.47], [2.06, 8.31, 34.06], [4.11, 7.44, 36.14], [4.11, 9.73, 37.55], [0.0, 11.87, 6.95], [2.06, 10.68, 8.51], [2.06, 13.06, 10.34], [0.0, 11.87, 12.04], [2.06, 10.68, 13.81], [2.06, 13.05, 15.58], [0.0, 11.87, 17.28], [2.06, 10.68, 19.15], [2.06, 13.05, 20.68], [0.0, 11.87, 23.82], [2.06, 10.68, 25.35], [2.06, 13.05, 27.22], [0.0, 11.87, 28.92], [2.06, 10.68, 30.69], [2.06, 13.05, 32.47], [4.11, 11.89, 34.15], [2.06, 10.75, 35.94], [2.06, 12.87, 37.61], [2.06, 15.43, 6.95], [0.0, 14.24, 8.51], [0.0, 16.62, 10.34], [2.06, 15.43, 12.04], [0.0, 14.24, 13.81], [0.0, 16.61, 15.58], [2.06, 15.43, 17.28], [0.0, 14.24, 19.15], [0.0, 16.61, 20.68], [2.06, 15.43, 23.82], [0.0, 14.24, 25.35], [0.0, 16.61, 27.22], [2.06, 15.43, 28.92], [0.0, 14.24, 30.69], [0.0, 16.61, 32.47], [2.06, 15.42, 34.3], [4.12, 14.11, 36.06], [4.1, 16.32, 38.35], [0.0, 18.99, 6.95], [2.06, 17.8, 8.51], [2.06, 20.18, 10.34], [0.0, 18.99, 12.04], [2.06, 17.8, 13.81], [2.06, 20.17, 15.58], [0.0, 18.99, 17.28], [2.06, 17.8, 19.15], [2.06, 20.17, 20.68], [0.0, 18.99, 23.82], [2.06, 17.8, 25.35], [2.06, 20.17, 27.22], [0.0, 18.99, 28.92], [2.06, 17.8, 30.69], [2.06, 20.17, 32.47], [4.09, 18.98, 34.32], [2.1, 17.64, 35.77], [2.05, 20.27, 37.74], [2.03, 18.37, 50.3], [4.09, 18.37, 50.64], [0.01, 16.24, 50.29], [2.04, 20.5, 48.53], [2.04, 18.37, 48.29], [4.09, 18.37, 48.42], [4.1, 20.52, 46.53], [2.04, 20.5, 46.37], [2.05, 18.37, 46.2], [4.1, 18.37, 44.58], [4.1, 20.5, 44.38], [2.05, 16.22, 44.28], [2.05, 18.33, 42.36], [4.1, 18.36, 42.51], [4.1, 16.22, 42.28], [2.05, 20.47, 40.48], [2.05, 18.39, 40.29], [4.1, 18.24, 40.46], [2.03, 14.1, 50.3], [4.09, 14.1, 50.64], [0.01, 11.96, 50.29], [2.04, 16.23, 48.53], [2.04, 14.1, 48.29], [4.09, 14.09, 48.42], [4.1, 16.24, 46.53], [2.04, 16.23, 46.37], [2.05, 14.1, 46.2], [4.1, 14.08, 44.57], [4.1, 16.23, 44.41], [2.05, 11.95, 44.27], [2.05, 14.14, 42.33], [4.1, 14.08, 42.47], [4.1, 11.95, 42.18], [2.05, 16.25, 40.38], [2.05, 14.12, 40.27], [4.1, 14.15, 40.43], [2.03, 9.83, 50.3], [4.09, 9.82, 50.64], [0.01, 7.69, 50.29], [2.04, 11.96, 48.53], [2.04, 9.82, 48.29], [4.09, 9.82, 48.42], [4.1, 11.97, 46.53], [2.04, 11.96, 46.37], [2.05, 9.82, 46.2], [4.1, 9.83, 44.56], [4.1, 11.96, 44.37], [2.05, 7.7, 44.28], [2.05, 9.84, 42.3], [4.1, 9.83, 42.47], [4.1, 7.69, 42.21], [2.05, 12.0, 40.41], [2.05, 9.85, 40.2], [4.1, 9.76, 40.36], [2.03, 5.55, 50.3], [4.09, 5.55, 50.64], [0.01, 3.42, 50.29], [2.04, 7.69, 48.53], [2.04, 5.55, 48.29], [4.09, 5.55, 48.42], [4.1, 7.7, 46.53], [2.04, 7.69, 46.37], [2.05, 5.55, 46.2], [4.1, 5.56, 44.59], [4.1, 7.7, 44.39], [2.05, 3.4, 44.28], [2.05, 5.55, 42.4], [4.1, 5.57, 42.53], [4.1, 3.37, 42.28], [2.05, 7.67, 40.44], [2.05, 5.56, 40.38], [4.1, 5.44, 40.48], [2.03, 1.28, 50.3], [4.09, 1.28, 50.64], [0.01, 20.51, 50.29], [2.04, 3.42, 48.53], [2.04, 1.28, 48.29], [4.09, 1.28, 48.42], [4.1, 3.43, 46.53], [2.04, 3.41, 46.37], [2.05, 1.28, 46.2], [4.1, 1.27, 44.54], [4.1, 3.41, 44.41], [2.05, 20.5, 44.27], [2.05, 1.32, 42.27], [4.1, 1.26, 42.44], [4.1, 20.48, 42.21], [2.05, 3.41, 40.44], [2.05, 1.25, 40.2], [4.1, 1.29, 40.28]], "largest_force_eV_per_A": 0.068}, "notes_on_the_results": {"warnings": ["The Fermi level has reached r²SCAN's own conduction band, whose carriers hold it back, so the barriers are less sure. The edges are read just behind the relaxed atoms.", "A negative barrier's size isn't reliable, since the edges were corrected after the charge had settled, and the k-mesh misses the band's extremum. It means that there is little or no barrier, and that the other is about the gap.", "The joined cell has rearranged, moving an atom of As in Ge₂As₂Te₅ by 1.8 Å, and another search could end elsewhere.", "The crystals have begun to react or mix, and the values include that. These atoms have lost at least half of their shortest bonds to their own crystal, and are bonded to the other: 1 As of Ge₂As₂Te₅ (from Te to Mo)."]}, "run_times": ["structure search with the learned potential PET-MAD and D3 (198 atoms): 380 s on 16 vCPUs (AMD EPYC).", "r²SCAN+rVV10 potentials and edges of a bulk crystal in our DFT code (9 atoms): 10 s on 16 vCPUs (Intel Xeon).", "HSE06 band edges of a bulk crystal in our DFT code (9 atoms): 16 s on 16 vCPUs (Intel Xeon).", "r²SCAN+rVV10 relaxation of a slab in our DFT code, 3 runs (90 to 198 atoms): 299 to 3,140 s each on 16 vCPUs (AMD EPYC).", "r²SCAN+rVV10 single point of a slab in our DFT code (198 atoms): 547 s on 60 vCPUs (Intel Xeon).", "r²SCAN+rVV10 single point of a slab in our DFT code, 2 runs (90 to 108 atoms): 79 to 317 s each on 16 vCPUs (AMD EPYC)."]}